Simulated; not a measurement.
{"property": "how strain changes a point defect's energies", "host": "wurtzite AlN", "formula": "AlN", "defect": "Mg on a site of Al paired with Mg on a site of Al", "symbol": "Mg_Al–Mg_Al", "method": "Plane-wave PAW DFT, in a supercell of 300 sites with one k-point at Γ, Gaussian smearing of 0.01 eV and no symmetry, at 0 K and without vibrations, dispersion or spin–orbit coupling. Each charge starts from its own lowest site, structure and spin, which a search of many sites, rebonded shapes and random moves had found in r²SCAN and HSE06, without strain and with an older build. HSE06 relaxed the atoms to 0.005 eV/Å without strain, and to 0.01 at each strain of the series. DD-r²SCAN and r²SCAN each moved the atoms again, without strain. Each method has its own lattice and elastic constants, and its cutoff's middle is 510 eV in HSE06, 570 eV in DD-r²SCAN and 570 eV in r²SCAN. DD-r²SCAN is a dielectric-dependent global hybrid on r²SCAN, whose 23.6% of exact exchange is the inverse of r²SCAN's optical permittivity. G₀W₀ gives only the slope of the host's gap, on r²SCAN's orbitals and lattice and among 6×6×2 k-points, and warned that its gap or screening isn't converged. Each relaxed cell was searched for lower electronic states, with an open shell's net spin held. A strained one starts from the unstrained structure and magnetic order, so another form may come lower under strain. Dipoles come from the stress less the perfect supercell's, averaged over the defect's own symmetry. Charged formation energies have Kumagai and Oba's correction, with r²SCAN's static permittivity and its slope in the strain. Their dipoles take the band edge's own slope, in place of the program's estimated offset.", "known_error": "Against measurements, and as a share of their mean size, HSE06 missed the volumes of 12 dopants in Si, Ge, GaAs and diamond by 20% on average, the pressure shifts of 16 levels in Si, Ge, GaAs and InP by 19%, and the traceless dipoles of 6 defects in Si and diamond by 26%, with every clear sign right. Most of those levels' shifts are largely the band's own. No other host was checked, and so no oxide or nitride.", "definitions": "Strain and stress are positive in tension. The conventional cell's a lies along x and its b in the plane of x and y, and tensors are listed as xx, yy, zz, yz, xz and xy. The elastic dipole is minus the formation energy's slope in the strain, with the atoms' chemical potentials fixed. The relaxation volume is that energy's slope in the pressure, where 1 Å³ is 6.24 meV/GPa. It's the crystal's change of volume at a fixed number of sites. An atom's listed neighbours are only its nearest, and may leave out bonds that are over about a tenth longer. A charged defect's values depend on where its electrons go, and have the Fermi level tied to the valence band's top unless they name the conduction band. Where a strain splits either edge, dipoles and slopes take its mean, while the series takes the highest valence state and the lowest conduction one. Under biaxial strain the crystal is a film on the named plane with a free face, and under uniaxial stress a bar along the named direction with free sides, both by linear elasticity. Slopes are for the printed orientation under each equivalent plane or direction. The series takes at each sign the one that lowers the energy most, as if the defect could turn. Each charge is oriented and turned by itself, so the difference of two charges' printed slopes needn't be a level's. The values hold only for the printed form and its copies under the host's symmetry. Any form on an unlike site or along an unlike bond (basal instead of along c, or the reverse) wasn't strained, though it can lie close in energy and have slopes of the other sign.", "notes": ["By the search it can also take the charge -2, at which it wasn't strained."], "host_crystal": {"space_group": "P6_3mc", "a_b_c_Å": {"HSE06": [3.105, 3.105, 4.968], "DD-r²SCAN": [3.094, 3.094, 4.951], "r²SCAN": [3.107, 3.107, 4.979]}, "volume_per_atom_Å3": {"HSE06": 10.37, "DD-r²SCAN": 10.26, "r²SCAN": 10.41}, "bulk_modulus_GPa": {"HSE06": 212, "DD-r²SCAN": 220, "r²SCAN": 210}, "elastic_constants_in_HSE06_GPa": {"C11": 406, "C12": 140, "C13": 110, "C33": 381, "C44": 123, "C66": 133}, "band_gap_eV": {"HSE06": 5.62, "DD-r²SCAN": 6.79, "r²SCAN": 4.91}, "gap_under_pressure_meV_per_GPa": {"HSE06": 43.7, "DD-r²SCAN": 43.8, "r²SCAN": 42.1, "G₀W₀": 47.5}, "dipole_to_add_per_unit_charge_for_the_conduction_band_in_HSE06_eV": [12.2, 12.2, 4.4, 0.0, 0.0, 0.0]}, "states": [{"charge": 1, "net_spin_μB": 3, "structure_in_HSE06": {"point_group_within_0.04_Å": "1", "in_words": "One Mg has 4 N at 1.96 to 2.12 Å, and lies on a site of Al, which in the perfect crystal has 4 neighbours at a mean 1.89 Å. One Mg has 4 N at 1.97 to 2.13 Å, and lies on a site of Al, which in the perfect crystal has 4 neighbours at a mean 1.89 Å. The largest moments, in μB, are 0.59 on N, 0.57 on N, 0.56 on N and 0.16 on N.", "nearest_atoms_Å": ["Mg -0.03 0.89 1.25", "Mg 0.03 -0.89 -1.25", "N -0.01 1.01 -1.75", "N -1.66 1.84 0.69", "N 1.67 -1.91 -1.76", "N 0.04 0.84 3.29", "N 0.03 -1.12 0.83", "N -1.72 -1.95 -1.81", "N 1.77 1.87 0.67"]}, "Bader_charges_and_volumes_in_HSE06": "Mg +1.68 e and 5.1 Å³; Mg +1.68 e and 5.1 Å³; the perfect host's Al +2.48 e and 3.7 Å³; the perfect host's N -2.48 e and 17.0 Å³", "elastic_dipole_eV": {"HSE06": [11.2, 16.0, 16.8, -1.7, 1.6, -2.1], "DD-r²SCAN": [12.3, 16.4, 17.6, -1.9, 1.6, -2.2], "r²SCAN": [13.4, 15.4, 11.3, -1.1, 0.0, 0.0]}, "relaxation_volume_Å3": {"HSE06": 11.2, "DD-r²SCAN": 11.3, "r²SCAN": 10.1}, "relaxation_volume_with_the_Fermi_level_at_the_conduction_band_Å3": {"HSE06": 18.2, "DD-r²SCAN": 18.3, "r²SCAN": 16.9}, "slopes_of_the_formation_energy": {"meV_per_%_of_biaxial_strain": {"(0 0 1)": {"HSE06": -176, "DD-r²SCAN": -187, "r²SCAN": -226}}, "meV_per_%_of_strain_under_uniaxial_stress": {"[1 0 0]": {"HSE06": -32, "DD-r²SCAN": -41, "r²SCAN": -67}, "[1 1 0]": {"HSE06": -54, "DD-r²SCAN": -55, "r²SCAN": -87}, "[0 1 0]": {"HSE06": -101, "DD-r²SCAN": -104, "r²SCAN": -87}}}}, {"charge": 0, "net_spin_μB": 2, "structure_in_HSE06": {"point_group_within_0.04_Å": "m", "in_words": "One Mg has 3 N at 1.97 to 2.02 Å and 1 N at 2.29 Å, and lies 0.21 Å from a site of Al, which in the perfect crystal has 4 neighbours at a mean 1.89 Å. One Mg has 3 N at 1.99 Å and 1 N at 2.19 Å, and lies on a site of Al, which in the perfect crystal has 4 neighbours at a mean 1.89 Å. The largest moments, in μB, are 0.62 on N and 0.58 on N.", "nearest_atoms_Å": ["Mg 0.79 0.46 -1.20", "Mg -0.79 -0.46 1.20", "N -2.44 0.54 0.80", "N -0.76 -2.39 0.80", "N -0.89 -0.51 -1.64", "N 0.79 2.39 -1.68", "N 2.47 -0.51 -1.68", "N 0.95 0.55 0.98", "N -0.76 -0.44 3.49"]}, "Bader_charges_and_volumes_in_HSE06": "Mg +1.68 e and 5.0 Å³; Mg +1.68 e and 4.9 Å³", "elastic_dipole_eV": {"HSE06": [19.0, 19.4, 5.2, 0.2, 0.3, -0.3], "DD-r²SCAN": [19.9, 20.2, 5.6, 0.2, 0.3, -0.3], "r²SCAN": [16.3, 17.8, 5.2, 0.4, 0.7, -1.3]}, "relaxation_volume_Å3": {"HSE06": 10.5, "DD-r²SCAN": 10.6, "r²SCAN": 9.6}, "slopes_of_the_formation_energy": {"meV_per_%_of_biaxial_strain": {"(0 0 1)": {"HSE06": -354, "DD-r²SCAN": -369, "r²SCAN": -313}}, "meV_per_%_of_strain_under_uniaxial_stress": {"[1 0 0], [1 1 0]": {"HSE06": -123, "DD-r²SCAN": -129, "r²SCAN": -102}, "[0 1 0]": {"HSE06": -130, "DD-r²SCAN": -136, "r²SCAN": -130}}}}, {"charge": -1, "net_spin_μB": 1, "structure_in_HSE06": {"point_group_within_0.04_Å": "m", "in_words": "One Mg has 4 N at 1.99 to 2.06 Å, and lies on a site of Al, which in the perfect crystal has 4 neighbours at a mean 1.89 Å. One Mg has 4 N at 1.99 to 2.14 Å, and lies on a site of Al, which in the perfect crystal has 4 neighbours at a mean 1.89 Å. The largest moments, in μB, are 0.62 on N.", "nearest_atoms_Å": ["Mg 0.79 0.46 -1.25", "Mg -0.79 -0.46 1.25", "N -0.87 -0.51 -1.77", "N -2.41 0.55 0.69", "N -0.73 -2.37 0.69", "N 0.82 2.39 -1.77", "N 2.48 -0.49 -1.77", "N 0.97 0.56 0.87", "N -0.71 -0.41 3.31"]}, "Bader_charges_and_volumes_in_HSE06": "Mg +1.68 e and 4.9 Å³; Mg +1.68 e and 4.9 Å³", "elastic_dipole_eV": {"HSE06": [19.6, 19.9, 2.5, 1.1, 1.9, -0.3], "DD-r²SCAN": [20.1, 20.4, 2.7, 1.1, 1.9, -0.3], "r²SCAN": [19.2, 19.5, 1.5, 1.1, 2.0, -0.3]}, "relaxation_volume_Å3": {"HSE06": 10.0, "DD-r²SCAN": 9.9, "r²SCAN": 9.7}, "relaxation_volume_with_the_Fermi_level_at_the_conduction_band_Å3": {"HSE06": 3.0, "DD-r²SCAN": 2.9, "r²SCAN": 2.9}, "slopes_of_the_formation_energy": {"meV_per_%_of_biaxial_strain": {"(0 0 1)": {"HSE06": -380, "DD-r²SCAN": -390, "r²SCAN": -379}}, "meV_per_%_of_strain_under_uniaxial_stress": {"[1 0 0], [1 1 0]": {"HSE06": -133, "DD-r²SCAN": -137, "r²SCAN": -133}, "[0 1 0]": {"HSE06": -139, "DD-r²SCAN": -143, "r²SCAN": -139}}}}], "levels": [{"transition": "(+1/0)", "notes": ["In r²SCAN it lies outside the gap."], "above_the_valence_band_eV": {"HSE06": 0.05, "DD-r²SCAN": 0.5, "r²SCAN": -0.13}, "growth_of_its_distance_from_the_valence_band_meV_per_GPa": {"HSE06": -4, "DD-r²SCAN": -4, "r²SCAN": -3}, "growth_of_its_distance_from_the_conduction_band_meV_per_GPa": {"HSE06": 48, "DD-r²SCAN": 48, "r²SCAN": 45}}, {"transition": "(0/-1)", "above_the_valence_band_eV": {"HSE06": 0.49, "DD-r²SCAN": 0.97, "r²SCAN": 0.24}, "growth_of_its_distance_from_the_valence_band_meV_per_GPa": {"HSE06": -3, "DD-r²SCAN": -4, "r²SCAN": 0}, "growth_of_its_distance_from_the_conduction_band_meV_per_GPa": {"HSE06": 47, "DD-r²SCAN": 48, "r²SCAN": 42}}], "agreement_of_the_methods": "Each of the defect's volumes and slopes has 3 methods. Of the 19 that aren't close to zero, they differ on the sign of 1 (the shift of (0/-1) from the valence band), and their range is a median 11% of the largest size. They differ on the order of the charges' volumes.", "series_in_HSE06": {"hydrostatic_pressure": {"volume_change_%": [-1.5, 0.0, 1.5], "pressure_GPa": [3.27, 0.0, -3.08], "band_gap_eV": [5.761, 5.623, 5.485], "charge_+1": {"change_in_formation_energy_meV": [222, 0, -222], "the_same_at_the_conduction_band_meV": [360, 0, -360], "mean_distance_from_Mg_to_its_4_nearest_N_Å": [2.031, 2.045, 2.058]}, "charge_0": {"change_in_formation_energy_meV": [208, 0, -210], "mean_distance_from_Mg_to_its_3_nearest_N_Å": [1.977, 1.986, 1.996], "mean_distance_from_Mg_to_its_4_nearest_N_Å": [2.026, 2.04, 2.054]}, "charge_-1": {"change_in_formation_energy_meV": [197, 0, -199], "mean_distance_from_Mg_to_its_4_nearest_N_Å": [2.018, 2.031, 2.043]}, "(+1/0)_above_the_valence_band_eV": [0.041, 0.055, 0.067], "(0/-1)_above_the_valence_band_eV": [0.484, 0.495, 0.506]}, "biaxial_strain_on_(0 0 1)": {"strain_%": [-2.0, -1.0, 0.0, 1.0, 2.0], "stress_GPa": [-10.51, -5.05, 0.0, 4.65, 8.92], "volume_change_per_unit_strain": 1.42, "band_gap_eV": [6.014, 5.84, 5.623, 5.405, 5.189], "rise_of_the_valence_top_beyond_its_mean_slope_meV": [28, -2, 0, -4, -15], "charge_+1": {"change_in_formation_energy_meV": [297, 153, 0, -198, -435], "the_same_at_the_conduction_band_meV": [688, 371, 0, -415, -869], "mean_distance_from_Mg_to_its_4_nearest_N_Å": [2.015, 2.03, 2.045, 2.061, 2.077]}, "charge_0": {"change_in_formation_energy_meV": [671, 348, 0, -358, -720], "mean_distance_from_Mg_to_its_3_nearest_N_Å": [1.967, 1.974, 1.986, 2.001, 2.017], "mean_distance_from_Mg_to_its_4_nearest_N_Å": [2.003, 2.023, 2.04, 2.055, 2.07]}, "charge_-1": {"change_in_formation_energy_meV": [704, 376, 0, -381, -761], "mean_distance_from_Mg_to_its_4_nearest_N_Å": [2.003, 2.017, 2.031, 2.045, 2.06]}, "(+1/0)_above_the_valence_band_eV": [0.428, 0.249, 0.055, -0.106, -0.231], "notes": ["At +1% and +2%, (+1/0) lies in the valence band, so the charge +1 isn't stable in the gap there, though the supercell holds it."], "(0/-1)_above_the_valence_band_eV": [0.528, 0.523, 0.495, 0.472, 0.454]}, "uniaxial_stress_along_[1 0 0]_unless_another_is_named": {"strain_%": [-1.0, 0.0, 1.0], "stress_GPa": [-3.53, 0.0, 3.35], "volume_change_per_unit_strain": 0.51, "band_gap_eV": [5.698, 5.623, 5.544], "charge_+1": {"direction": ["[1 0 0]", null, "[0 1 0]"], "change_in_formation_energy_meV": [15, 0, -106], "the_same_at_the_conduction_band_meV": [90, 0, -185], "mean_distance_from_Mg_to_its_4_nearest_N_Å": [2.038, 2.045, 2.05]}, "charge_0": {"direction": ["[1 0 0]", null, "[0 1 0]"], "change_in_formation_energy_meV": [119, 0, -133], "mean_distance_from_Mg_to_its_3_nearest_N_Å": [1.982, 1.986, 1.992], "mean_distance_from_Mg_to_its_4_nearest_N_Å": [2.034, 2.04, 2.045]}, "charge_-1": {"direction": ["[1 0 0]", null, "[0 1 0]"], "change_in_formation_energy_meV": [129, 0, -140], "mean_distance_from_Mg_to_its_4_nearest_N_Å": [2.026, 2.031, 2.036]}, "(+1/0)_above_the_valence_band_eV": [0.159, 0.055, 0.028], "(0/-1)_above_the_valence_band_eV": [0.505, 0.495, 0.487]}}, "run_times": ["HSE06 relaxation and search for lower states of the perfect supercell, in the DFT code (300 atoms): 30 s on one H100.", "HSE06 relaxation and search for lower states, in the DFT code, 3 runs (300 atoms): 38 to 60 s each on one H100.", "HSE06 relaxations and searches for lower states under strain of the perfect supercell, in the DFT code, 4 runs (300 atoms): 50 to 97 s each on one H200.", "HSE06 relaxations and searches for lower states under strain, in the DFT code, 3 runs (300 atoms): 239 to 287 s each on one H100.", "DD-r²SCAN relaxation and search for lower states of the perfect supercell, in the DFT code (300 atoms): 43 s on one H200.", "DD-r²SCAN relaxation and search for lower states, in the DFT code, 3 runs (300 atoms): 57 to 94 s each on one H100.", "r²SCAN relaxation and search for lower states of the perfect supercell, in the DFT code (300 atoms): 66 s on 16 vCPUs (AMD EPYC).", "r²SCAN relaxation and search for lower states, in the DFT code, 3 runs (300 atoms): 167 to 576 s each on 16 vCPUs (AMD EPYC, Intel Xeon)."]}